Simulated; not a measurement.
{"formula": "MgPd2Au6", "space_group": "P4_2/mnm", "property": "Bader charges", "method": {"name": "r²SCAN, with Bader's analysis of the density", "program": "our DFT code", "known_error": "In our tests on over 100 crystals, our DFT code's and VASP's mean charges of an element differed by 0.01 e in the median, and by about 0.3 e at most, in perchlorates, where our DFT code's match a calculation with all the electrons."}, "notes": ["Sites are numbered by element in the order of the structure's list, and are given only where an element's atoms differ by 0.05 e or more.", "A Bader charge is not an oxidation state: in a salt it's usually smaller, and in an alloy it also counts how the atoms share the space.", "Our own script averages the atoms' charges, and gives any maximum of the density on a bond between two like atoms of a non-metal or metalloid to those atoms.", "Electrons between the atoms, as in an electride, count as an atom's unless the density has a maximum there.", "The values leave out spin–orbit coupling."], "values": {"mean_charges_e": {"Mg": 1.65, "Pd": -0.15, "Au": -0.22}, "charges_of_unlike_sites_e": {"Au1": -0.3, "Au2": -0.19}, "mean_basin_volumes_Å3": {"Mg": 5.4, "Pd": 16.8, "Au": 18.6}}, "structure": {"cell": {"a": 8.63, "c": 4.04}, "sites": [["Mg", "2a", 0, 0, 0], ["Pd", "4f", 0.3381, 0.3381, 0], ["Au", "4g", 0.3349, 0.6651, 0], ["Au", "8i", -0.0003, 0.671, 0]], "relaxed_in": "r²SCAN", "starting_structure": "a guess, made by putting other elements into another crystal's structure, and relaxing or resizing it with learned potentials"}, "ground_state": {"method": "r²SCAN", "program": "our DFT code", "energy_above_hull_meV_per_atom": 4, "magnetic_order": "none"}, "run_times": {"this_property": ["Our DFT code, r²SCAN single point with Bader charges (18 atoms, 300 k-points): 78 s on 4 vCPUs (Intel Xeon)."]}}